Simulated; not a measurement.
{"title": "Ordered monolayers of R–COOH (R = 11-hydroxyundecyl) on bare monoclinic HfO₂(001)", "method": "Plane-wave PAW DFT in VASP 6.6.1, at 0 K with no vibrations. rev-vdW-DF2 relaxed the structures, and r²SCAN+rVV10, optB88-vdW and BEEF-vdW are single points on those. The three vdW-DFs use VASP's recommended PAW datasets at 500 eV, and r²SCAN+rVV10 harder ones at 600 eV. The single points have real-space projectors, a dipole correction and on a metal a finer mesh of k-points than the relaxations. Smearing is Gaussian, of 0.15 eV on a metal and otherwise 0.03, and energies are extrapolated to none. At each density, rigid molecules with extended chains were packed from random starts, the learned potential PET-MAD-S with D3 relaxed and varied the best of those, and DFT relaxed the lowest few. The free molecule is the lowest of up to four conformers, with its chain extended. A second search on the potential began from the lowest arrangements of the heads and their protons that it had found with ethyl tails.", "known_errors": "This kind of calculation missed our marks against measured monolayers, each of which was compared at its measured density, or else at the one with the lowest energy per molecule. For 33 layers the change of work function was off by 0.5 to 0.6 eV (69 to 87%, by the functional), mostly too negative, which is about as poor as guessing one value. Only 8 of those were measured from a clean face, and there rev-vdW-DF2 was off by 0.4 eV (56%). The tilts of 22 were off by 23° (109%), mostly too large. The thicknesses of 13 were off by 18%, and the densities of 18 by 19%, both mostly too small. The energies are unchecked. A second, harder search of 55 random layers found a packing over 0.1 eV lower for 3 of them, by up to 0.3 eV (16%). It moved their changes of work function, which depend strongly on the packing, by about 0.14 eV (12%) on average, and by up to 1.6 eV. Finer k-points moved 16 layers' energies by at most 0.02 eV (0.3% on average). The layer is a perfect crystal with at most three molecules in its cell, on a flat face. So small a cell can space the heads unevenly, which overstates a layer's crowding. A real layer has disordered chains, domains and pinholes, and may rebuild the face, as thiolates do on Cu, Ag and Au by binding adatoms. The search started from the stated form of the head, with acidic protons free to move, so another form may be lower. No barrier to forming the layer, or to its falling apart, was calculated. The energies leave out the entropy that a gas loses on binding, and any solvent, so they don't by themselves say which density forms. ", "face": {"name": "bare monoclinic HfO₂(001)", "made": "The slab was cut from the bulk crystal, with 4 trilayers, of which the lowest is held. Its back is bare and relaxed. It keeps the lattice constants of r²SCAN+rVV10, and was relaxed again in each layer's own cell.", "reference": "In some cells the clean face takes another form, which in rev-vdW-DF2 lowers its energy by 0.26 eV per nm², and changes its work function by +0.32 eV. The energies and changes of work function all count from that form, whose gain per area and vacuum level are from runs in one such cell."}, "molecule": {"formula": "C₁₂H₂₄O₃", "smiles": "OC(=O)CCCCCCCCCCCO", "R": "11-hydroxyundecyl"}, "equation": "R–COOH → RCOO* + H*", "notation": "* marks what is on the face, and a negative energy is downhill from the clean face and the gas. The H* is on one of the face's anions. A tilt is from the face's normal, and the thickness runs from the clean face's highest atom to each molecule's highest, both other than H, and is averaged over the cell's molecules. The change of work function is that of the vacuum level over the face, against that under the slab. It leaves out band bending.", "layers": [{"molecules_per_nm²": 3.79, "area_per_molecule_Å²": 26.4, "molecules_in_the_cell": 1, "k_points": "3×3", "energy_of_the_equation_per_molecule_eV": {"rev-vdW-DF2": -3.25, "r²SCAN+rVV10": -3.56, "optB88-vdW": -3.78, "BEEF-vdW": -2.43}, "energy_per_area_in_rev-vdW-DF2_eV_per_nm²": -12.3, "change_of_work_function_eV": {"rev-vdW-DF2": -2.14, "r²SCAN+rVV10": -2.2, "optB88-vdW": -2.15, "BEEF-vdW": -2.09}, "tilt_of_each_tail_degrees": [50], "thickness_Å": 11.0, "gauche_bonds_within_the_cell's_tails": 0, "each_molecule's_bonds_to_the_face_Å": ["O–Hf 2.26, O–Hf 2.29, O–Hf 2.46"], "packings_relaxed_with_the_potential": 236, "DFT's_other_packings_above_it_eV_per_molecule": [0.03, 0.05], "notes_on_the_results": {"doubts": ["One of the face's O has moved by 0.8 Å under the layer, and the values include that change of the face."]}}, {"molecules_per_nm²": 2.53, "area_per_molecule_Å²": 39.6, "molecules_in_the_cell": 2, "k_points": "2×3", "energy_of_the_equation_per_molecule_eV": {"rev-vdW-DF2": -3.31, "r²SCAN+rVV10": -3.62, "optB88-vdW": -3.82, "BEEF-vdW": -2.69}, "energy_per_area_in_rev-vdW-DF2_eV_per_nm²": -8.4, "change_of_work_function_eV": {"rev-vdW-DF2": -2.04, "r²SCAN+rVV10": -2.08, "optB88-vdW": -2.04, "BEEF-vdW": -1.99}, "tilt_of_each_tail_degrees": [67, 64], "thickness_Å": 8.5, "gauche_bonds_within_the_cell's_tails": 0, "each_molecule's_bonds_to_the_face_Å": ["O–Hf 2.11, O–Hf 2.25", "O–Hf 2.09, O–Hf 2.22"], "packings_relaxed_with_the_potential": 434, "DFT's_other_packings_above_it_eV_per_molecule": [0.09, 0.2, 0.28], "notes_on_the_results": {"doubts": ["One of the face's O has moved by 2.1 Å under the layer, and the values include that change of the face."]}}], "between_the_densities": {"molecules_per_nm²_with_the_lowest_energy_per_molecule": {"rev-vdW-DF2": 2.53, "r²SCAN+rVV10": 2.53, "optB88-vdW": 2.53, "BEEF-vdW": 2.53}, "one_density_is_within_0.05_eV_of_the_lowest_in_every_method": true, "energy_of_each_added_molecule_eV": {"from 2.53 to 3.79 per nm²": {"rev-vdW-DF2": -3.1, "r²SCAN+rVV10": -3.4, "optB88-vdW": -3.7, "BEEF-vdW": -1.9}}, "note": "An added molecule's energy is a small difference between two layers, which magnifies their errors several times."}, "structure_of_one_layer": {"molecules_per_nm²": 3.79, "cell_Å": [[5.089, 0.0, 0.0], [0.0, 5.184, 0.0], [0.0, 0.0, 48.0]], "atoms_Å": ["O 4.04 3.69 1.00 held", "O 1.29 1.03 1.26 held", "Hf 2.81 4.95 1.89 held", "Hf 0.11 2.40 2.10 held", "O 1.55 3.67 2.67 held", "O 3.63 1.30 3.00 held", "O 3.94 3.97 3.57", "O 0.87 1.61 4.00", "Hf 2.48 2.81 4.46", "Hf 4.75 0.22 4.83", "O 1.25 4.19 5.28", "O 3.18 1.31 5.75", "O 3.61 3.85 6.16", "O 0.43 0.96 6.69", "Hf 2.07 4.96 7.11", "Hf 4.31 2.37 7.47", "O 0.87 3.53 7.91", "O 2.77 1.30 8.39", "O 3.19 3.95 8.79", "O -0.00 1.59 9.32", "Hf 1.64 2.75 9.75", "Hf 3.94 0.18 10.12", "O 0.48 4.21 10.55", "O 2.13 0.97 10.89", "O 4.37 1.58 11.89", "C 3.96 2.75 12.11", "O 3.12 3.39 11.34", "C 4.44 3.49 13.33", "C 5.68 2.87 13.98", "C 5.37 1.80 15.03", "C 6.63 1.14 15.59", "C 6.35 0.17 16.73", "C 7.61 -0.51 17.26", "C 7.35 -1.48 18.41", "C 8.63 -2.16 18.91", "C 8.40 -3.14 20.07", "C 9.69 -3.81 20.53", "C 9.47 -4.85 21.62", "O 10.66 -5.60 21.93", "H 4.61 4.54 13.04", "H 3.59 3.51 14.04", "H 6.27 3.68 14.46", "H 6.33 2.44 13.20", "H 4.70 1.04 14.59", "H 4.80 2.27 15.86", "H 7.33 1.92 15.93", "H 7.15 0.61 14.76", "H 5.62 -0.60 16.41", "H 5.86 0.72 17.56", "H 8.33 0.26 17.59", "H 8.11 -1.05 16.43", "H 6.63 -2.26 18.09", "H 6.87 -0.95 19.25", "H 9.36 -1.40 19.22", "H 9.10 -2.71 18.07", "H 7.92 -2.61 20.91", "H 7.67 -3.92 19.75", "H 10.40 -3.03 20.89", "H 10.18 -4.31 19.67", "H 9.07 -4.37 22.53", "H 8.74 -5.60 21.29", "H 11.33 -4.98 22.27", "H 1.43 0.24 10.88"]}, "run_times": ["rev-vdW-DF2 relaxation of a molecule in VASP, with the learned potential PET-MAD-S choosing the steps, 3 runs (39 atoms): 444 to 536 s each on 32 vCPUs (AMD EPYC).", "single points of a molecule in VASP, in rev-vdW-DF2, optB88-vdW, BEEF-vdW (39 atoms): 585 s on 32 vCPUs (AMD EPYC).", "single points of a molecule in VASP, in r²SCAN+rVV10 (39 atoms): 527 s on 32 vCPUs (AMD EPYC).", "search over packings with the learned potential PET-MAD-S and D3, 6 runs (35 to 63 atoms): 197 to 340 s each on 16 vCPUs (AMD EPYC, Intel Xeon).", "rev-vdW-DF2 relaxation in VASP, with the learned potential PET-MAD-S choosing the steps, 9 runs (63 to 150 atoms): 197 to 2,288 s each on 32 vCPUs (AMD EPYC, Intel Xeon).", "rev-vdW-DF2 relaxation in VASP, with the learned potential PET-MAD-S choosing the steps, 2 runs (24 atoms): 178 to 488 s each on 16 vCPUs (AMD EPYC).", "single points in VASP, in rev-vdW-DF2, optB88-vdW, BEEF-vdW, 3 runs (63 to 150 atoms): 318 to 1,055 s each on 32 vCPUs (AMD EPYC).", "single points in VASP, in r²SCAN+rVV10, 4 runs (24 to 150 atoms): 299 to 2,583 s each on 32 vCPUs (AMD EPYC, Intel Xeon).", "single points in VASP, in rev-vdW-DF2, with spin, 2 runs (63 to 150 atoms): 248 to 1,530 s each on 32 vCPUs (AMD EPYC, Intel Xeon).", "single points in VASP, in rev-vdW-DF2, optB88-vdW, BEEF-vdW (24 atoms): 341 s on 16 vCPUs (AMD EPYC).", "search over packings with the learned potential PET-MAD-S and D3, 7 runs (94 to 150 atoms): 722 to 1,923 s each on 32 vCPUs (AMD EPYC, Intel Xeon)."]}